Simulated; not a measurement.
{"property": "segregation of a dopant, solute or vacancy to a planar fault", "host": "Al3Sc", "host_structure": "L1₂", "fault": "antiphase boundary on (1 1 1), with a shift of 1/2[1 -1 0]", "guest": "Co on a site of Sc", "series": ["Guests on sites of Sc at the antiphase boundary on (1 1 1), with a shift of 1/2[1 -1 0] in L1₂ Al3Sc"], "definition": "A segregation energy is that of the cell with the guest at a site, less that with it at the reference, 10.6 Å from the fault's middle. A negative one means that the fault binds the guest.", "method": "r²SCAN, with plane waves and PAW, in a fixed periodic cell of 120 sites, in which the faults lie 24 Å apart and the guest 10.0 Å from its images. The learned potential PET-MAD, which knows no charge, relaxed 15 starts, with the guest or its neighbours pushed off each site. r²SCAN relaxed every atom, from each ideal site and from a form off it, keeping each start's symmetry. The plane waves faded out smoothly about a cutoff of 510 eV, with Gaussian smearing of 0.2 eV, and energies are taken to zero width. It was relaxed on 3×3×1 k-points, and its energy is on 7×7×2. The DFT code's search for lower electronic states ran on each final structure, on the coarser mesh, and included magnetic ones. PBEsol and RPBE repeated the main sites as single points on r²SCAN's structures, at 390 and 390 eV. The structures were scaled by 0.996 for PBEsol and 1.013 for RPBE, which brings the pure host to that functional's own volume. There is no spin–orbit coupling, and no vibration or temperature. Neighbours are listed out to 3.53 Å, or to 1.22 times the nearest one's distance if that is more. The ideal sites, and any forms of the potential's, were relaxed both from a moment of 2 μB on the guest and from none.", "known_errors": "These segregation energies haven't been checked against measurements. Wider or longer cells, or denser k-meshes, moved the energies of ten substitutional solutes in nonmagnetic elemental metals by 0.005 eV (5%) on average, and at most by 0.02. Larger cells weren't tried in compounds. A search with three times the starts and no symmetry changed one of 13 cases drawn at random, none of them an interstitial, by over 0.01 eV. That was Ni in TiN, by 0.06, which can leave its site in several directions. A metal's expansion is an estimate, corrected by the finer mesh's stress and a guessed stiffness, and can differ by 0.05 Å from its relaxed structure's.", "doubts": ["Some of these results are doubtful; see the notes after them."], "segregation_energy_on_the_site_nearest_the_fault's_middle_eV": {"r2SCAN": -0.666, "PBEsol": -0.542, "RPBE": -0.447}, "agreement": "The methods agree on the sign. They span 0.219, or 40% of their mean size.", "sites": [{"height_ang": -1.25, "segregation_energy_eV": {"r2SCAN": -0.666, "PBEsol": -0.542, "RPBE": -0.447}, "r2SCAN": {"without_the_guest": {"neighbours_ang": "1 Al at 2.818, 2 Al at 2.831, 4 Al at 2.893, 2 Al at 2.902, 2 Al at 3.035, 1 Sc at 3.129", "bader_charge_e": 1.25}, "neighbours_ang": "1 Al at 2.527, 2 Al at 2.545, 2 Al at 2.772, 2 Al at 2.820, 2 Al at 2.873, 1 Sc at 3.236, 2 Al at 3.253", "move_off_the_site_ang": 0.26, "bader_charge_e": -1.31, "moment_muB": 1.25, "segregation_on_the_coarser_mesh_eV": -0.707}}, {"height_ang": -3.52, "segregation_energy_eV": {"r2SCAN": -0.043, "PBEsol": -0.065, "RPBE": -0.051}, "r2SCAN": {"without_the_guest": {"neighbours_ang": "6 Al at 2.890, 3 Al at 2.907, 1 Al at 2.928, 2 Al at 2.985", "bader_charge_e": 1.28}, "neighbours_ang": "2 Al at 2.405, 2 Al at 2.543, 1 Al at 2.628, 2 Al at 2.831, 1 Al at 3.005, 2 Al at 3.170, 2 Al at 3.493, 1 Sc at 3.522", "move_off_the_site_ang": 0.63, "bader_charge_e": -2.01, "moment_muB": 0.82, "segregation_on_the_coarser_mesh_eV": -0.051}}, {"height_ang": -5.89, "segregation_energy_eV": {"r2SCAN": 0.038}, "r2SCAN": {"without_the_guest": {"neighbours_ang": "1 Al at 2.880, 6 Al at 2.888, 2 Al at 2.891, 3 Al at 2.903", "bader_charge_e": 1.27}, "neighbours_ang": "1 Al at 2.352, 2 Al at 2.524, 2 Al at 2.595, 2 Al at 2.826, 2 Al at 3.115, 2 Al at 3.191, 1 Al at 3.456", "move_off_the_site_ang": 0.61, "bader_charge_e": -1.83, "moment_muB": 1.14, "segregation_on_the_coarser_mesh_eV": 0.007}}, {"height_ang": -8.27, "segregation_energy_eV": {"r2SCAN": -0.08}, "r2SCAN": {"without_the_guest": {"neighbours_ang": "3 Al at 2.883, 6 Al at 2.890, 3 Al at 2.900", "bader_charge_e": 1.26}, "neighbours_ang": "2 Al at 2.425, 2 Al at 2.493, 1 Al at 2.707, 2 Al at 2.829, 1 Al at 2.926, 2 Al at 3.211, 2 Al at 3.328, 1 Sc at 3.511", "move_off_the_site_ang": 0.61, "bader_charge_e": -2.09, "moment_muB": 0.72, "segregation_on_the_coarser_mesh_eV": -0.089}}, {"height_ang": -10.63, "role": "the reference", "stands_at_eV": 0.0, "r2SCAN": {"without_the_guest": {"neighbours_ang": "9 Al at 2.890, 3 Al at 2.895", "bader_charge_e": 1.26}, "neighbours_ang": "2 Al at 2.408, 2 Al at 2.457, 1 Al at 2.747, 2 Al at 2.833, 1 Al at 2.889, 2 Al at 3.300, 2 Al at 3.373, 1 Sc at 3.441", "move_off_the_site_ang": 0.69, "bader_charge_e": -2.24, "moment_muB": 0.59}}], "change_in_the_fault's_energy_for_each_percent_of_those_sites_mJ_per_m2": {"about": "It's an estimate for dilute guests spread at random, with no segregation. One part sums the energies on the 6 atomic planes of Sc nearest the fault, and is uncertain by about 2.7, from the reference alone. The other is from the fault's own stress, as each per cent changes the lattice by −0.037%, taken as alike along all axes.", "r2SCAN": -7.3, "its_parts": {"from_the_sites": -7.4, "from_the_lattice": 0.1}}, "relaxation_volume_at_the_reference_from_the_cell's_pressure_r2SCAN_ang3": -7.7, "clean_fault_r2SCAN": {"energy_mJ_per_m2": 603, "expansion_along_the_normal_ang": 0.19, "volume_for_each_site_ang3": 17.22}, "perfect_crystal_r2SCAN": {"space_group": "Pm-3m (221)", "unstrained_cell_to_which_the_indices_refer": {"a_ang": 4.087, "b_ang": 4.087, "c_ang": 4.087, "alpha": 90.0, "beta": 90.0, "gamma": 90.0}, "bulk_modulus_at_fixed_shape_and_sites_GPa": 94}, "structures_r2SCAN": {"about": "The atoms are those nearest the guest, in Å from it, with z along the fault's normal.", "cell_ang": [[8.669, -5.005, 0.0], [0.0, 10.01, 0.0], [-1.324, -0.765, 23.814]], "at_a_height_of_-1.25_ang": ["Co 0.000 0.000 0.000", "Al 1.418 0.822 -1.923", "Al -0.012 -1.636 -1.948", "Al -1.425 0.811 -1.948", "Al 1.381 -2.361 0.437", "Al -1.356 2.380 0.437", "Al -1.387 -2.415 0.427", "Al -2.788 0.011 0.427", "Al 2.836 0.022 0.445", "Al 1.435 2.450 0.446", "Sc -1.296 -0.745 2.870", "Al 1.539 -0.763 2.761", "Al 0.106 1.719 2.762", "Sc 2.908 -1.691 -2.002", "Sc -0.012 3.368 -2.002", "Sc -2.935 -1.692 -2.015", "Al 0.122 -3.290 2.793", "Al -2.790 1.756 2.792", "Al 2.994 1.731 2.777", "Al 1.429 -0.836 -4.348", "Al -0.011 1.659 -4.348", "Al -1.444 -0.831 -4.350", "Al 4.298 0.824 -1.985", "Al 2.860 3.314 -1.985", "Al 1.415 -4.148 -1.990", "Al -2.887 3.303 -1.990", "Al -4.329 -2.496 0.401", "Al 0.023 -4.995 0.454", "Al -4.317 2.522 0.454", "Al -2.772 -3.259 2.737"], "at_the_reference": ["Co 0.000 0.000 0.000", "Al 1.006 -1.075 1.905", "Al -0.428 1.409 1.905", "Al 0.980 2.209 -0.440", "Al 2.403 -0.256 -0.440", "Al -1.801 -1.040 1.796", "Al 0.934 -2.637 -0.450", "Al -1.817 2.127 -0.450", "Al 0.915 0.528 -2.689", "Al -1.859 -2.686 -0.468", "Al -3.256 -0.267 -0.468", "Al -0.475 -1.888 -2.754", "Al -1.873 0.533 -2.754", "Sc 2.485 1.434 1.899", "Sc -0.441 -3.618 1.901", "Sc -3.354 1.427 1.901", "Sc 2.465 -1.952 -2.816", "Sc -0.458 3.110 -2.816", "Al 1.032 0.596 4.270", "Al 3.902 -1.080 1.909", "Al 1.015 3.919 1.909", "Al 3.892 2.247 -0.456", "Al -1.875 0.584 4.246", "Al -0.431 -1.916 4.246", "Al -1.883 3.907 1.899", "Al 2.442 -3.585 1.899", "Al -0.452 4.750 -0.450", "Al 3.887 -2.767 -0.450", "Al 3.859 0.562 -2.794", "Al 2.416 3.061 -2.794"]}, "notes_on_the_results": {"doubts": ["The two farthest sites differ by 0.080 eV, or 12% of the largest energy near the fault, so the reference is that uncertain.", "The guest lies 0.69 Å off its site at the reference, and not every direction was tried at each site. ", "In PBEsol the largest moments at the main sites are 0, 0 and 0 μB, unlike r²SCAN's, so its energies are of another magnetic state.", "In RPBE the largest moments at the main sites are 0, 0 and 0 μB, unlike r²SCAN's, so its energies are of another magnetic state."]}, "run_times": ["r²SCAN relaxation of the perfect crystal, in the DFT code (4 atoms): 14 s on 8 vCPUs (AMD EPYC).", "a search of a boundary's structures on the learned potential PET-MAD (40 atoms): 36 s on 16 vCPUs (Intel Xeon).", "r²SCAN relaxation of a fault, with single points of it and of the perfect crystal, in the DFT code (40 atoms): 307 s on 16 vCPUs (AMD EPYC).", "a search of a guest's sites and forms on the learned potential PET-MAD (120 atoms): 55 s on 16 vCPUs (Intel Xeon).", "r²SCAN runs of the wide cell without a guest, in the DFT code, 2 runs (120 atoms): 156 to 313 s each on 16 vCPUs (AMD EPYC 9755, Intel Xeon).", "r²SCAN relaxation and single point of a guest at one site, in the DFT code, 12 runs (120 atoms): 1,176 to 2,824 s each on 16 vCPUs (AMD EPYC, AMD EPYC 9755, Intel Xeon, Intel Xeon Platinum 8488C).", "r²SCAN relaxation and single point of a guest at one site, in the DFT code, 7 runs (120 atoms): 1,066 to 2,486 s each on 32 vCPUs (AMD EPYC, AMD EPYC 9755).", "r²SCAN relaxation and single point of a guest at one site, in the DFT code (120 atoms): 113 s on one H100.", "PBEsol search for the perfect crystal's volume, in the DFT code (4 atoms): 5 s on 8 vCPUs (AMD EPYC).", "PBEsol single points on r²SCAN's structures, in the DFT code, 3 runs (120 atoms): 449 to 759 s each on 16 vCPUs (AMD EPYC 9755, Intel Xeon Platinum 8488C).", "RPBE search for the perfect crystal's volume, in the DFT code (4 atoms): 6 s on 8 vCPUs (AMD EPYC).", "RPBE single points on r²SCAN's structures, in the DFT code, 3 runs (120 atoms): 337 to 1,149 s each on 16 vCPUs (AMD EPYC, AMD EPYC 9755, Intel Xeon)."]}